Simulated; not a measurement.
{"title": "Ordered monolayers of R–COOH (R = octyl) on bare W(110)", "method": "Plane-wave PAW DFT in VASP 6.6.1, at 0 K with no vibrations. rev-vdW-DF2 relaxed the structures, and r²SCAN+rVV10, optB88-vdW and BEEF-vdW are single points on those. The three vdW-DFs use VASP's recommended PAW datasets at 500 eV, and r²SCAN+rVV10 harder ones at 600 eV. The single points have real-space projectors, a dipole correction and on a metal a finer mesh of k-points than the relaxations. Smearing is Gaussian, of 0.15 eV on a metal and otherwise 0.03, and energies are extrapolated to none. At each density, rigid molecules with extended chains were packed from random starts, the learned potential PET-MAD-S with D3 relaxed and varied the best of those, and DFT relaxed the lowest few. The free molecule is the lowest of up to four conformers, with its chain extended. A second search on the potential began from the lowest arrangements of the heads and their protons that it had found with ethyl tails.", "known_errors": "This kind of calculation missed our marks against measured monolayers, each of which was compared at its measured density, or else at the one with the lowest energy per molecule. For 33 layers the change of work function was off by 0.5 to 0.6 eV (69 to 87%, by the functional), mostly too negative, which is about as poor as guessing one value. Only 8 of those were measured from a clean face, and there rev-vdW-DF2 was off by 0.4 eV (56%). The tilts of 22 were off by 23° (109%), mostly too large. The thicknesses of 13 were off by 18%, and the densities of 18 by 19%, both mostly too small. The energies are unchecked. A second, harder search of 55 random layers found a packing over 0.1 eV lower for 3 of them, by up to 0.3 eV (16%). It moved their changes of work function, which depend strongly on the packing, by about 0.14 eV (12%) on average, and by up to 1.6 eV. Finer k-points moved 16 layers' energies by at most 0.02 eV (0.3% on average). The layer is a perfect crystal with at most three molecules in its cell, on a flat face. So small a cell can space the heads unevenly, which overstates a layer's crowding. A real layer has disordered chains, domains and pinholes, and may rebuild the face, as thiolates do on Cu, Ag and Au by binding adatoms. The search started from the stated form of the head, with acidic protons free to move, so another form may be lower. No barrier to forming the layer, or to its falling apart, was calculated. The energies leave out the entropy that a gas loses on binding, and any solvent, so they don't by themselves say which density forms. ", "face": {"name": "bare W(110)", "made": "The slab was cut from the bulk crystal, with 4 atomic layers. The lowest 2 are held at the bulk's places. It keeps the lattice constants of r²SCAN+rVV10, and was relaxed again in each layer's own cell."}, "molecule": {"formula": "C₉H₁₈O₂", "smiles": "OC(=O)CCCCCCCC", "R": "octyl"}, "equation": "R–COOH → RCOO* + ½ H₂", "notation": "* marks what is on the face, and a negative energy is downhill from the clean face and the gas. A tilt is from the face's normal, and the thickness runs from the clean face's highest atom to each molecule's highest, both other than H, and is averaged over the cell's molecules. The change of work function is that of the vacuum level over the face, against that under the slab.", "layers": [{"molecules_per_nm²": 4.72, "area_per_molecule_Å²": 21.2, "molecules_in_the_cell": 1, "k_points": "9×10", "energy_of_the_equation_per_molecule_eV": {"rev-vdW-DF2": -2.81, "r²SCAN+rVV10": -2.96, "optB88-vdW": -3.08}, "energy_per_area_in_rev-vdW-DF2_eV_per_nm²": -13.3, "change_of_work_function_eV": {"rev-vdW-DF2": -1.18, "r²SCAN+rVV10": -1.29, "optB88-vdW": -1.09}, "work_function_of_the_clean_slab_eV": {"rev-vdW-DF2": 5.09, "r²SCAN+rVV10": 5.02, "optB88-vdW": 5.07, "BEEF-vdW": 5.07}, "tilt_of_each_tail_degrees": [37], "thickness_Å": 10.1, "gauche_bonds_within_the_cell's_tails": 0, "each_molecule's_bonds_to_the_face_Å": ["O–W 2.14, O–W 2.17, O–W 2.20, O–W 2.21, C–W 2.31, C–W 2.62"], "packings_relaxed_with_the_potential": 219, "DFT's_other_packings_above_it_eV_per_molecule": [0.06, 0.06, 0.16], "notes_on_the_results": {"doubts": ["A carboxylate has bent over, and binds through its carbon too, with two single C–O bonds. Its dipole is unlike the upright form's."]}}, {"molecules_per_nm²": 4.04, "area_per_molecule_Å²": 24.7, "molecules_in_the_cell": 2, "k_points": "6×7", "energy_of_the_equation_per_molecule_eV": {"rev-vdW-DF2": -2.72, "r²SCAN+rVV10": -2.86, "optB88-vdW": -3.02, "BEEF-vdW": -2.2}, "energy_per_area_in_rev-vdW-DF2_eV_per_nm²": -11.0, "change_of_work_function_eV": {"rev-vdW-DF2": -1.55, "r²SCAN+rVV10": -1.68, "optB88-vdW": -1.49, "BEEF-vdW": -1.45}, "work_function_of_the_clean_slab_eV": {"rev-vdW-DF2": 5.07, "r²SCAN+rVV10": 5.01, "optB88-vdW": 5.06, "BEEF-vdW": 5.05}, "tilt_of_each_tail_degrees": [43, 47], "thickness_Å": 9.8, "gauche_bonds_within_the_cell's_tails": 0, "each_molecule's_bonds_to_the_face_Å": ["O–W 2.07, O–W 2.13", "O–W 2.12, O–W 2.17, O–W 2.18, O–W 2.21, C–W 2.24, C–W 2.74"], "packings_relaxed_with_the_potential": 234, "DFT's_other_packings_above_it_eV_per_molecule": [0.03, 0.04], "notes_on_the_results": {"doubts": ["A carboxylate has bent over, and binds through its carbon too, with two single C–O bonds. Its dipole is unlike the upright form's."]}}, {"molecules_per_nm²": 3.54, "area_per_molecule_Å²": 28.3, "molecules_in_the_cell": 1, "k_points": "8×8", "energy_of_the_equation_per_molecule_eV": {"rev-vdW-DF2": -2.88, "r²SCAN+rVV10": -3.01, "optB88-vdW": -3.13, "BEEF-vdW": -2.21}, "energy_per_area_in_rev-vdW-DF2_eV_per_nm²": -10.2, "change_of_work_function_eV": {"rev-vdW-DF2": -1.08, "r²SCAN+rVV10": -1.19, "optB88-vdW": -1.01, "BEEF-vdW": -0.96}, "work_function_of_the_clean_slab_eV": {"rev-vdW-DF2": 5.11, "r²SCAN+rVV10": 5.02, "optB88-vdW": 5.06, "BEEF-vdW": 5.06}, "tilt_of_each_tail_degrees": [53], "thickness_Å": 8.3, "gauche_bonds_within_the_cell's_tails": 0, "each_molecule's_bonds_to_the_face_Å": ["O–W 2.16, O–W 2.16, O–W 2.18, O–W 2.20, C–W 2.22, C–W 2.73"], "packings_relaxed_with_the_potential": 235, "DFT's_other_packings_above_it_eV_per_molecule": [0.0, 0.11], "notes_on_the_results": {"doubts": ["A carboxylate has bent over, and binds through its carbon too, with two single C–O bonds. Its dipole is unlike the upright form's."]}}], "between_the_densities": {"one_density_is_within_0.05_eV_of_the_lowest_in_every_method": true, "energy_of_each_added_molecule_eV": {"from 3.54 to 4.04 per nm²": {"rev-vdW-DF2": -1.6, "r²SCAN+rVV10": -1.8, "optB88-vdW": -2.2, "BEEF-vdW": -2.1}, "from 4.04 to 4.72 per nm²": {"rev-vdW-DF2": -3.3, "r²SCAN+rVV10": -3.6, "optB88-vdW": -3.5}}, "note": "An added molecule's energy is a small difference between two layers, which magnifies their errors several times."}, "structure_of_one_layer": {"molecules_per_nm²": 4.72, "cell_Å": [[0.913, 5.162, 0.0], [-3.65, 2.581, 0.0], [0.0, 0.0, 36.0]], "atoms_Å": ["W -2.74 3.87 1.00 held", "W -1.83 5.16 3.24 held", "W -1.82 1.29 5.50", "W -0.97 2.62 7.65", "W 0.00 3.87 1.00 held", "W 0.00 0.00 3.24 held", "W -2.75 3.86 5.48", "W -1.81 5.15 7.62", "W -1.83 1.29 1.00 held", "W -0.91 2.58 3.24 held", "W 0.01 3.88 5.47", "W -3.69 2.55 7.82", "O -3.02 1.16 9.38", "C -1.90 1.96 9.66", "O -0.67 1.37 9.40", "C -2.03 2.59 11.03", "C -0.89 3.48 11.51", "C -1.16 3.93 12.95", "C -0.05 4.77 13.59", "C -0.36 5.16 15.03", "C 0.74 6.00 15.69", "C 0.43 6.36 17.14", "C 1.53 7.21 17.79", "H -2.98 3.15 11.04", "H -2.16 1.74 11.73", "H 0.07 2.94 11.45", "H -0.79 4.36 10.85", "H -1.33 3.03 13.58", "H -2.11 4.50 12.98", "H 0.12 5.68 12.98", "H 0.90 4.20 13.55", "H -1.32 5.71 15.07", "H -0.53 4.24 15.63", "H 1.70 5.45 15.64", "H 0.89 6.92 15.10", "H -0.53 6.90 17.19", "H 0.28 5.43 17.73", "H 1.70 8.14 17.23", "H 2.49 6.67 17.82", "H 1.27 7.48 18.83"]}, "run_times": ["rev-vdW-DF2 relaxation of a molecule in VASP, with the learned potential PET-MAD-S choosing the steps, 2 runs (29 atoms): 282 to 550 s each on 32 vCPUs (AMD EPYC, Intel Xeon).", "single points of a molecule in VASP, in rev-vdW-DF2, optB88-vdW, BEEF-vdW (29 atoms): 417 s on 32 vCPUs (AMD EPYC).", "single points of a molecule in VASP, in r²SCAN+rVV10 (29 atoms): 352 s on 32 vCPUs (AMD EPYC).", "rev-vdW-DF2 relaxation of a molecule in VASP, with the learned potential PET-MAD-S choosing the steps (2 atoms): 160 s on 8 vCPUs (AMD EPYC).", "single points of a molecule in VASP, in rev-vdW-DF2, optB88-vdW, BEEF-vdW (2 atoms): 206 s on 8 vCPUs (AMD EPYC).", "single points of a molecule in VASP, in r²SCAN+rVV10 (2 atoms): 183 s on 8 vCPUs (AMD EPYC).", "search over packings with the learned potential PET-MAD-S and D3, 12 runs (22 to 44 atoms): 102 to 415 s each on 16 vCPUs (AMD EPYC, Intel Xeon).", "rev-vdW-DF2 relaxation in VASP, with the learned potential PET-MAD-S choosing the steps, 14 runs (12 to 44 atoms): 548 to 3,078 s each on 16 vCPUs (AMD EPYC, Intel Xeon).", "single points in VASP, in rev-vdW-DF2, optB88-vdW, BEEF-vdW, 7 runs (12 to 44 atoms): 1,329 to 3,434 s each on 16 vCPUs (AMD EPYC, Intel Xeon).", "single points in VASP, in r²SCAN+rVV10, 6 runs (12 to 84 atoms): 2,803 to 8,502 s each on 32 vCPUs (AMD EPYC, Intel Xeon).", "single points in VASP, in rev-vdW-DF2, with spin, 2 runs (40 to 44 atoms): 643 to 1,201 s each on 16 vCPUs (AMD EPYC, Intel Xeon).", "search over packings with the learned potential PET-MAD-S and D3, 6 runs (48 to 84 atoms): 257 to 456 s each on 32 vCPUs (AMD EPYC, Intel Xeon).", "rev-vdW-DF2 relaxation in VASP, with the learned potential PET-MAD-S choosing the steps, 3 runs (84 atoms): 3,080 to 5,004 s each on 32 vCPUs (AMD EPYC, Intel Xeon).", "single points in VASP, in rev-vdW-DF2, optB88-vdW, BEEF-vdW (84 atoms): 2,948 s on 32 vCPUs (AMD EPYC).", "single points in VASP, in rev-vdW-DF2, with spin (84 atoms): 979 s on 32 vCPUs (AMD EPYC)."]}